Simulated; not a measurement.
{"material": "Pbca PdSe₂(001) on C2/c Li₃TaO₄(001)", "family": "junctions of semiconductors and insulators", "design": {"substrate": "Li3TaO4", "film": "PdSe2", "fit": 1}, "method": "One abrupt interface between two stoichiometric slabs in vacuum, at 0 K, with the film strained to the substrate. Indices are on the axes of each space group's standard setting. Each crystal was relaxed beforehand in r²SCAN+rVV10 in VASP. The learned potential PET-MAD ranked its faces and endings, and with D3 chose the arrangement, and but for magnetic metals and some other magnets set the film's thinning and inner displacements and each slab's far face, which DFT holds as they are. r²SCAN+rVV10 in our DFT code (PAW, 480 eV, dipole correction) relaxed up to 6 Å on each side of the interface, and the same atoms of each slab alone, for up to three pairs of endings. The values are those of the pair with the highest work of separation less the cost of its two cuts, which is the potential's less what the bare slabs gain in DFT. Band edges are those of the unstrained bulk crystals in HSE06, plus any spin–orbit shift, lined up by the atoms' potentials in each slab's middle, and followed to the interface along any field there. The spin–orbit shifts of Li₃TaO₄ and PdSe₂ are HSE06's own, on that build. They're how far the whole zone's edges move, against the mean potential, when the coupling is turned on.", "check_against_measurements": {"summary": "The valence offsets were compared with published measurements on 103 pairs, whatever face was measured, and the conduction offsets on 40, many of them derived from measured gaps. They were 0.91 and 0.93 eV off (root mean square). Half of the valence offsets were within 0.38 eV, but 19 missed by over 1 eV, and the worst by 3.9 eV. Sorted afterwards, those with a face that is said to be made neutral by a partly filled plane, or with a warning of a field, did no better than predicting no change, and those with a gap of over 6 eV were about 1.2 eV off. The work and the dipole are unchecked. About a fifth of the library was added after this comparison: most of its magnets, ordered alloys and semimetals, every crystal of over 24 atoms, and those with Pr, Nd or a noble gas.", "properties": {"valence offset": {"bar": "missed, with a mean error in a change of 0.92 eV, against a bar of 0.35 and 1.76 for predicting no change", "least_change_taken_as_resolved": "0.95 eV"}, "conduction offset": {"bar": "missed, with a mean error in a change of 0.70 eV, against a bar of 0.35 and 1.42 for predicting no change", "least_change_taken_as_resolved": "0.95 eV"}}}, "warnings": ["Only those faces of Li₃TaO₄ that have small cells were tried, so it may have one of lower energy.", "Nothing tests how far the two crystals would react in time, or whether this interface could be grown. Other faces, endings or oxygen contents can give very different values."], "caution": "Some of these results are doubtful; see the notes after them.", "substrate": {"formula": "Li3TaO4", "space_group": "C2/c", "lattice_lengths_A": [8.431, 8.459, 9.246], "face": "(001)", "cells_in_the_ending": 1, "outer_planes_before_relaxing": "Li₃TaO₄, Li₃TaO₄ at 2.2 Å", "on_the_relaxed_bare_face": "each element's outermost atom lies at a depth of 0.0 Å for O, 0.2 Å for Li and 0.5 Å for Ta", "hse06_gap_eV": 6.16, "r2scan_rvv10_gap_without_spin_orbit_coupling_eV": 5.12, "spin_orbit_coupling_included": true, "bare_ionisation_energy_eV": 7.62, "bare_electron_affinity_eV": 1.46}, "film": {"formula": "PdSe2", "space_group": "Pbca", "lattice_lengths_A": [5.777, 5.901, 7.745], "face": "(001)", "cells_in_the_ending": 1, "outer_planes_before_relaxing": "Se₂, Pd₂ at 0.7 Å, Se₂ at 1.4 Å", "on_the_relaxed_bare_face": "each element's outermost atom lies at a depth of 0.0 Å for Se and 0.7 Å for Pd", "note": "The lattice lengths are the unstrained crystal's, and the bare levels the strained film's.", "hse06_gap_eV": 0.6, "r2scan_rvv10_gap_without_spin_orbit_coupling_eV": 0.07, "spin_orbit_coupling_included": true, "bare_ionisation_energy_eV": 5.15, "bare_electron_affinity_eV": 4.56}, "fit": "1 cell of PdSe₂(001) on 1 of Li₃TaO₄(001), with [100] along [1-10], in 35.7 Å² and 116 atoms; the film is strained by +3.4% and +1.2% in the plane and −4.3% along its normal", "values": {"valence_offset_eV": 2.25, "conduction_offset_eV": -3.32, "work_of_separation_J_per_m2": 0.5, "shortest_distance_across_A": 2.79, "interface_dipole_eV": -0.22, "alignment": "straddling (type I), with the lower conduction edge in PdSe₂ and the higher valence edge in PdSe₂"}, "standard_errors": {"interface_dipole_eV": 0.01}, "definitions": {"valence_offset_eV": "The film's valence edge less the substrate's.", "conduction_offset_eV": "The film's conduction edge less the substrate's.", "work_of_separation_J_per_m2": "The energy to part the interface into two relaxed slabs, with the film still strained.", "shortest_distance_across_A": "The shortest distance between an atom of the substrate and one of the film.", "interface_dipole_eV": "How far joining raises the film's levels against the substrate's, from where a common vacuum level puts them.", "standard_errors": "Rough allowances for tied endings, a field in a slab, charge in r²SCAN's bands or a semimetal's gap on the k-mesh. They aren't statistical, and leave out the method's own error."}, "search": ["the learned potential PET-MAD, with D3's dispersion, relaxed 64 placings of 2 pairs of endings, and has a work of separation of 0.60 J/m² for this one", "Li₃TaO₄ ends, before relaxing and in one cell of its face, in Li₃TaO₄, Li₃TaO₄ at 2.2 Å", "PdSe₂ ends, before relaxing and in one cell of its face, in Se₂, Pd₂ at 0.7 Å, Se₂ at 1.4 Å"], "other_endings": ["in the same DFT with Li₃TaO₄ ending in Li₃TaO₄, Li₃TaO₄ at 2.1 Å, which ranks 0.00 J/m² behind: valence offset +2.25 eV, conduction offset −3.31 eV, dipole −0.23 eV and work of separation 0.50 J/m², with a bare ionisation energy of 7.63 eV for Li₃TaO₄ and Se–O nearest across (its joined cell's furthest atom, of O, moved 0.15 Å; less sure, for next to no gap in the joined cell and states deep in a bare slab's gap)", "another pair of endings ties with the first, in this ranking or in the potential's alone, so its values could have come first"], "bonding": "shortest distance across 2.79 Å (Se–O, the film's atom first); contacts within 1.17 times their covalent radii and 0.7 Å of both atoms' shortest: Se–Li 2.8 per nm² at 2.82 Å, Se–Ta 2.8 per nm² at 2.90 Å", "structure": {"cell_A": [[5.971, 0.0, 0.0], [-0.02, 5.971, 0.0], [0.0, 0.0, 56.0]], "symbols": "Li O O Li Ta O Li O O Li O Ta Li O O Li Li O O Li Ta O Li O O Li O Ta Li O O Li Li O O Li Ta O Li O O Li O Ta Li O O Li Li O O Li Ta O Li O O Li O Ta Li O O Li Li O O Li Ta O Li O O Li O Ta Li O O Li Se Se Pd Pd Se Se Se Se Pd Pd Se Se Se Se Pd Pd Se Se Se Se Pd Pd Se Se Se Se Pd Pd Se Se Se Se Pd Pd Se Se", "substrate_atoms": 80, "positions_from_the_learned_potential_A": [[0.89, 2.08, 7.53], [2.51, 0.97, 7.37], [5.02, 3.64, 7.32], [0.33, 5.12, 7.6], [3.94, 2.14, 7.8], [5.27, 0.81, 7.73], [3.65, 5.22, 7.57], [2.32, 3.66, 7.81], [3.72, 2.32, 9.68], [2.14, 0.74, 9.65], [0.76, 5.15, 9.66], [2.02, 3.76, 9.71], [5.52, 0.72, 9.75], [0.84, 2.29, 9.8], [3.63, 5.14, 9.84], [5.2, 3.75, 9.89], [3.7, 2.26, 11.74], [2.34, 3.82, 11.7], [5.17, 0.67, 11.74], [0.76, 2.0, 11.79], [3.71, 5.43, 11.8], [2.32, 0.7, 11.86], [0.73, 5.32, 11.91], [5.14, 3.83, 11.9], [3.8, 5.13, 13.76], [2.24, 3.65, 13.77], [0.67, 2.3, 13.81], [5.22, 3.53, 13.85], [2.23, 1.01, 13.86], [3.79, 2.3, 13.91], [0.64, 5.15, 13.95], [5.23, 0.73, 13.96], [3.73, 5.22, 15.81], [5.3, 3.83, 15.82], [2.18, 0.68, 15.86], [3.47, 2.25, 15.91], [0.94, 5.23, 15.92], [2.18, 3.81, 15.96], [0.83, 2.24, 16.0], [5.33, 0.67, 16.01], [0.63, 5.31, 17.88], [5.13, 3.74, 17.89], [3.78, 2.17, 17.92], [5.02, 0.75, 17.97], [2.48, 3.73, 17.98], [3.77, 5.29, 18.02], [0.66, 2.15, 18.07], [2.22, 0.76, 18.07], [0.72, 5.24, 19.93], [5.32, 0.83, 19.93], [2.16, 3.68, 19.98], [3.73, 4.97, 20.03], [0.74, 2.44, 20.03], [5.29, 3.68, 20.08], [3.72, 2.33, 20.11], [2.16, 0.85, 20.12], [0.81, 2.14, 21.98], [5.24, 0.65, 22.01], [3.64, 5.29, 22.01], [2.24, 0.55, 22.09], [5.2, 3.98, 22.1], [0.8, 5.3, 22.14], [3.62, 2.16, 22.18], [2.24, 3.72, 22.17], [0.77, 2.21, 24.15], [2.33, 0.84, 24.04], [5.14, 3.68, 24.08], [0.46, 5.24, 24.14], [3.95, 2.22, 24.16], [5.19, 0.82, 24.2], [3.82, 5.23, 24.28], [2.28, 3.66, 24.22], [3.64, 2.3, 26.07], [2.24, 0.75, 26.14], [0.76, 5.16, 26.17], [2.08, 3.82, 26.13], [5.55, 0.8, 26.27], [0.86, 2.33, 26.31], [3.54, 5.07, 26.31], [5.16, 3.86, 26.24], [5.73, 3.26, 48.68], [1.38, 0.27, 48.68], [2.03, 3.98, 47.94], [5.08, 1.0, 47.94], [4.35, 4.68, 47.34], [2.76, 1.69, 47.34], [1.37, 4.72, 44.95], [5.75, 1.74, 44.95], [5.05, 4.02, 44.3], [2.07, 1.04, 44.3], [2.75, 3.31, 43.62], [4.36, 0.33, 43.63], [5.72, 3.32, 41.27], [1.37, 0.34, 41.27], [2.06, 4.02, 40.6], [5.05, 1.04, 40.6], [4.36, 4.73, 39.92], [2.77, 1.74, 39.93], [1.38, 4.73, 37.57], [5.76, 1.74, 37.57], [5.05, 4.02, 36.89], [2.07, 1.04, 36.89], [2.75, 3.31, 36.21], [4.36, 0.33, 36.22], [5.72, 3.32, 33.86], [1.37, 0.34, 33.86], [2.06, 4.02, 33.19], [5.05, 1.04, 33.19], [4.34, 4.73, 32.53], [2.76, 1.75, 32.53], [1.33, 4.76, 30.15], [5.73, 1.76, 30.17], [5.01, 4.06, 29.53], [2.07, 1.05, 29.52], [2.74, 3.31, 28.88], [4.37, 0.35, 28.79]], "relaxed_positions_A": [[0.89, 2.08, 7.53], [2.51, 0.97, 7.37], [5.02, 3.64, 7.32], [0.33, 5.12, 7.6], [3.94, 2.14, 7.8], [5.27, 0.81, 7.73], [3.65, 5.22, 7.57], [2.32, 3.66, 7.81], [3.72, 2.32, 9.68], [2.14, 0.74, 9.65], [0.76, 5.15, 9.66], [2.02, 3.76, 9.71], [5.52, 0.72, 9.75], [0.84, 2.29, 9.8], [3.63, 5.14, 9.84], [5.2, 3.75, 9.89], [3.7, 2.26, 11.74], [2.34, 3.82, 11.7], [5.17, 0.67, 11.74], [0.76, 2.0, 11.79], [3.71, 5.43, 11.8], [2.32, 0.7, 11.86], [0.73, 5.32, 11.91], [5.14, 3.83, 11.9], [3.8, 5.13, 13.76], [2.24, 3.65, 13.77], [0.67, 2.3, 13.81], [5.22, 3.53, 13.85], [2.23, 1.01, 13.86], [3.79, 2.3, 13.91], [0.64, 5.15, 13.95], [5.23, 0.73, 13.96], [3.73, 5.22, 15.81], [5.3, 3.83, 15.82], [2.18, 0.68, 15.86], [3.47, 2.25, 15.91], [0.94, 5.23, 15.92], [2.18, 3.81, 15.96], [0.83, 2.24, 16.0], [5.33, 0.67, 16.01], [0.63, 5.31, 17.88], [5.13, 3.74, 17.89], [3.78, 2.17, 17.92], [5.02, 0.75, 17.97], [2.48, 3.73, 17.98], [3.77, 5.29, 18.02], [0.66, 2.15, 18.07], [2.22, 0.76, 18.07], [0.72, 5.24, 19.93], [5.32, 0.83, 19.93], [2.16, 3.68, 19.98], [3.73, 4.97, 20.03], [0.74, 2.44, 20.03], [5.29, 3.68, 20.08], [3.72, 2.33, 20.11], [2.16, 0.85, 20.12], [0.82, 2.14, 21.99], [5.23, 0.66, 21.98], [3.64, 5.29, 22.03], [2.24, 0.55, 22.08], [5.19, 3.98, 22.09], [0.79, 5.29, 22.14], [3.63, 2.16, 22.19], [2.23, 3.72, 22.16], [0.77, 2.22, 24.1], [2.33, 0.84, 24.05], [5.13, 3.68, 24.1], [0.46, 5.24, 24.14], [3.95, 2.22, 24.17], [5.19, 0.82, 24.21], [3.8, 5.23, 24.26], [2.27, 3.67, 24.23], [3.63, 2.31, 26.08], [2.23, 0.75, 26.15], [0.75, 5.16, 26.18], [2.06, 3.82, 26.12], [5.56, 0.8, 26.25], [0.86, 2.34, 26.36], [3.53, 5.06, 26.38], [5.15, 3.85, 26.25], [5.74, 3.25, 48.66], [1.38, 0.26, 48.66], [2.04, 3.97, 47.92], [5.08, 0.99, 47.92], [4.36, 4.67, 47.32], [2.76, 1.68, 47.32], [1.37, 4.71, 44.93], [5.75, 1.73, 44.93], [5.05, 4.01, 44.28], [2.08, 1.03, 44.28], [2.75, 3.31, 43.6], [4.37, 0.32, 43.61], [5.73, 3.31, 41.25], [1.38, 0.33, 41.25], [2.06, 4.02, 40.58], [5.06, 1.03, 40.58], [4.36, 4.72, 39.9], [2.77, 1.73, 39.91], [1.39, 4.72, 37.55], [5.76, 1.73, 37.55], [5.05, 4.01, 36.87], [2.08, 1.03, 36.87], [2.75, 3.31, 36.19], [4.37, 0.32, 36.2], [5.73, 3.31, 33.84], [1.38, 0.33, 33.84], [2.06, 4.02, 33.17], [5.06, 1.03, 33.17], [4.35, 4.73, 32.5], [2.76, 1.74, 32.51], [1.33, 4.72, 30.17], [5.73, 1.72, 30.17], [5.02, 4.01, 29.53], [2.07, 1.0, 29.52], [2.75, 3.26, 28.89], [4.37, 0.29, 28.76]], "largest_force_eV_per_A": 0.033}, "notes_on_the_results": {"warnings": ["Alone, the slab of PdSe₂ has states deep in its gap, as a face that isn't fully reconstructed does. Its bare levels, the dipole and the work may therefore be far from a real surface's, and so may the line-up where the crystals hardly bond.", "The joined cell has next to no gap in r²SCAN, so the offsets depend on how the states there are filled.", "The comparison with measurements had no search of the whole zone, and took every spin–orbit shift from r²SCAN, so it doesn't test how the edges of Li₃TaO₄ and PdSe₂ are found here."]}, "run_times": ["structure search with the learned potential PET-MAD and D3 (116 atoms): 405 s on 16 vCPUs (AMD EPYC).", "r²SCAN+rVV10 potentials and edges of a bulk crystal in our DFT code, 2 runs (12 to 32 atoms): 7 to 25 s each on 16 vCPUs (AMD EPYC).", "HSE06 band edges of a bulk crystal in our DFT code (32 atoms): 13 s on 60 vCPUs (AMD EPYC).", "HSE06 band edges of a bulk crystal in our DFT code (12 atoms): 19 s on 16 vCPUs (AMD EPYC).", "r²SCAN+rVV10 relaxation of a slab in our DFT code, 5 runs (36 to 116 atoms): 52 to 601 s each on 16 vCPUs (AMD EPYC, Intel Xeon).", "r²SCAN+rVV10 single point of a slab in our DFT code, 5 runs (36 to 116 atoms): 30 to 244 s each on 16 vCPUs (AMD EPYC, Intel Xeon).", "HSE06 band edges of Li₃TaO₄, at listed points and over the zone, in our DFT code (32 atoms): 23 s on 16 vCPUs (AMD EPYC).", "HSE06 band edges of Li₃TaO₄ over the zone, without and with spin–orbit coupling, each started from r²SCAN, in our DFT code (32 atoms): 456 s on 60 vCPUs (Intel Xeon).", "HSE06 band edges of PdSe₂, at listed points and over the zone, in our DFT code (12 atoms): 21 s on 16 vCPUs (AMD EPYC).", "HSE06 band edges of PdSe₂ over the zone, without and with spin–orbit coupling, each started from r²SCAN, in our DFT code (12 atoms): 339 s on 16 vCPUs (Intel Xeon)."]}